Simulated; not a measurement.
{"series": "Clusters of 4 atoms on monolayer 1T-SnS₂", "what_changes": "the metal", "about": "These values are gathered from the members' own records, and the series may have further members that aren't given here. A pair of members is compared in the methods that have both. The methods disagree on it if two put it in opposite orders, each by more than any stated margin, and it's otherwise too close to tell if one is within that margin. Signs are counted likewise. A percentage is null where the mean size is within the margin. Agreement between methods doesn't show that they're right.", "quantities": [{"quantity": "binding per atom, against lone adatoms, in eV", "methods_and_checks": ["Slab DFT in our DFT code, on the lowest flat and heaped clusters that a search with learned potentials and DFT found. Each semilocal method relaxed those, and any hybrid's or VASP's values are single points. A positive binding is a gain. One that breaks or much stretches a bond of the slab counts as reacted, and is used only where no other was found, or where most clusters react. A cluster is heaped if an atom sits on top of others, or stands over 1.2 Å above one and clearly further from the slab, so an upright one counts. Any other is called flat, and can be tilted, puckered or even three-dimensional. Either may be a saddle. This method missed our own marks against measurements. In r²SCAN+rVV10, dimers' binding on metals had a median error of 47% (0.09 eV; always guessing the measured median gives 34%), too strong in 6 of 14, with the right sign in 10 of 11 changes over 0.1 eV. Lone atoms' binding, nearly all on metals, had a median error of 26% (0.53 eV; always guessing the measured median gives 15%), too strong in 21 of 26, with the right sign in 48 of 62 changes over 0.1 eV. Whether the flat cluster of six is the lower gave the observed wetting in 50 of 59 pairs, and wrongly said 'wets' in 9 and 'does not wet' in 0, while guessing that metals alone are wetted gets 50. No nitride, silica or passivated face was among these. The search can miss a form's lowest cluster, and the slab, its mesh or a sheet's cell can be too small. A search of twice the effort from another seed, on 25 random pairs whose surface mostly stays intact, ended over 0.1 eV lower for 8 of 129 structures and as much higher for 1 (by at most 1.2 eV, or 11% of that one's binding against free atoms). It found 6 forms that the first hadn't, and missed 3. With a denser mesh (and a metal one layer thicker) or a wider sheet, the binding per atom of 12 clusters of four against free atoms moved by at most 0.09 eV (2%). Heaped less flat moved by at most 0.11 eV (10% of its mean size), but for one case whose new search missed the lowest heap, by 2.0 eV."], "members": [{"member": "Ag", "r²SCAN+rVV10": 0.29, "PBEsol": 0.18, "rev-vdW-DF2": 0.19, "HSE06+D3(BJ)": 0.29}, {"member": "Al", "note": "Its flat form's atoms differ in height by 1.5 Å, so that form isn't a level layer. A reacted structure lies 5.3 eV lower in r²SCAN+rVV10. Its own record lists doubts.", "r²SCAN+rVV10": 0.62, "PBEsol": 0.38, "rev-vdW-DF2": 0.37, "HSE06+D3(BJ)": 0.71}, {"member": "Au", "note": "Its own record lists doubts.", "r²SCAN+rVV10": 0.84, "PBEsol": 0.55, "rev-vdW-DF2": 0.6, "HSE06+D3(BJ)": 0.81}, {"member": "Bi", "note": "Its own record lists doubts.", "r²SCAN+rVV10": 1.26, "PBEsol": 0.81, "HSE06+D3(BJ)": 1.22}, {"member": "Cu", "note": "Its flat form's atoms differ in height by 1.9 Å, so that form isn't a level layer. A reacted structure lies 2.2 eV lower in r²SCAN+rVV10. Its own record lists doubts.", "r²SCAN+rVV10": -0.34, "PBEsol": -0.43, "rev-vdW-DF2": -0.37, "HSE06+D3(BJ)": -0.24}, {"member": "In", "note": "Its own record lists doubts.", "r²SCAN+rVV10": -0.14, "PBEsol": -0.17, "HSE06+D3(BJ)": -0.09}, {"member": "Mo", "note": "Its flat form's atoms differ in height by 1.0 Å, so that form isn't a level layer. A reacted structure lies 5.0 eV lower in r²SCAN+rVV10. Its own record lists doubts.", "r²SCAN+rVV10": -0.42, "PBEsol": -0.45, "rev-vdW-DF2": -0.51, "HSE06+D3(BJ)": -0.42}, {"member": "Pd", "note": "Its flat form's atoms differ in height by 1.1 Å, so that form isn't a level layer. A reacted structure lies 1.3 eV lower in r²SCAN+rVV10. Its own record lists doubts.", "r²SCAN+rVV10": -0.27, "HSE06+D3(BJ)": -0.34}, {"member": "Rh", "note": "Its flat form's atoms differ in height by 1.2 Å, so that form isn't a level layer. A reacted structure lies 4.7 eV lower in r²SCAN+rVV10. Its own record lists doubts.", "r²SCAN+rVV10": -0.47, "PBEsol": -0.42, "rev-vdW-DF2": -0.42, "HSE06+D3(BJ)": -0.61}, {"member": "Ru", "note": "Its flat form's atoms differ in height by 1.1 Å, so that form isn't a level layer. A reacted structure lies 2.0 eV lower in r²SCAN+rVV10. Its own record lists doubts.", "r²SCAN+rVV10": 0.3, "PBEsol": 0.13, "rev-vdW-DF2": 0.08}, {"member": "Sb", "note": "Its flat form's atoms differ in height by 1.1 Å, so that form isn't a level layer.", "r²SCAN+rVV10": 1.59, "PBEsol": 1.13, "rev-vdW-DF2": 1.05, "HSE06+D3(BJ)": 1.66}, {"member": "Sn", "note": "Its own record lists doubts.", "r²SCAN+rVV10": 0.44, "PBEsol": 0.1, "rev-vdW-DF2": 0.04, "HSE06+D3(BJ)": 0.52}, {"member": "Zn", "note": "Its flat form's atoms differ in height by 1.0 Å, so that form isn't a level layer. Its own record lists doubts.", "r²SCAN+rVV10": 0.45, "PBEsol": 0.22, "rev-vdW-DF2": 0.26, "HSE06+D3(BJ)": 0.58}]}, {"quantity": "energy per atom over the bulk metal, in eV", "methods_and_checks": ["Slab DFT in our DFT code, on the lowest flat and heaped clusters that a search with learned potentials and DFT found. Each semilocal method relaxed those, and any hybrid's or VASP's values are single points. A positive binding is a gain. One that breaks or much stretches a bond of the slab counts as reacted, and is used only where no other was found, or where most clusters react. A cluster is heaped if an atom sits on top of others, or stands over 1.2 Å above one and clearly further from the slab, so an upright one counts. Any other is called flat, and can be tilted, puckered or even three-dimensional. Either may be a saddle. This method missed our own marks against measurements. In r²SCAN+rVV10, dimers' binding on metals had a median error of 47% (0.09 eV; always guessing the measured median gives 34%), too strong in 6 of 14, with the right sign in 10 of 11 changes over 0.1 eV. Lone atoms' binding, nearly all on metals, had a median error of 26% (0.53 eV; always guessing the measured median gives 15%), too strong in 21 of 26, with the right sign in 48 of 62 changes over 0.1 eV. Whether the flat cluster of six is the lower gave the observed wetting in 50 of 59 pairs, and wrongly said 'wets' in 9 and 'does not wet' in 0, while guessing that metals alone are wetted gets 50. No nitride, silica or passivated face was among these. The search can miss a form's lowest cluster, and the slab, its mesh or a sheet's cell can be too small. A search of twice the effort from another seed, on 25 random pairs whose surface mostly stays intact, ended over 0.1 eV lower for 8 of 129 structures and as much higher for 1 (by at most 1.2 eV, or 11% of that one's binding against free atoms). It found 6 forms that the first hadn't, and missed 3. With a denser mesh (and a metal one layer thicker) or a wider sheet, the binding per atom of 12 clusters of four against free atoms moved by at most 0.09 eV (2%). Heaped less flat moved by at most 0.11 eV (10% of its mean size), but for one case whose new search missed the lowest heap, by 2.0 eV."], "members": [{"member": "Ag", "r²SCAN+rVV10": 1.12, "PBEsol": 0.96, "rev-vdW-DF2": 0.87}, {"member": "Al", "note": "Its flat form's atoms differ in height by 1.5 Å, so that form isn't a level layer. A reacted structure lies 5.3 eV lower in r²SCAN+rVV10. Its own record lists doubts.", "r²SCAN+rVV10": 0.69, "PBEsol": 0.53, "rev-vdW-DF2": 0.25}, {"member": "Au", "note": "Its own record lists doubts.", "r²SCAN+rVV10": 1.45, "PBEsol": 1.3, "rev-vdW-DF2": 1.18}, {"member": "Cu", "note": "Its flat form's atoms differ in height by 1.9 Å, so that form isn't a level layer. A reacted structure lies 2.2 eV lower in r²SCAN+rVV10. Its own record lists doubts.", "r²SCAN+rVV10": 1.31, "PBEsol": 1.15, "rev-vdW-DF2": 1.03}, {"member": "Mo", "note": "Its flat form's atoms differ in height by 1.0 Å, so that form isn't a level layer. A reacted structure lies 5.0 eV lower in r²SCAN+rVV10. Its own record lists doubts.", "r²SCAN+rVV10": 2.06, "PBEsol": 1.75, "rev-vdW-DF2": 1.62}, {"member": "Pd", "note": "Its flat form's atoms differ in height by 1.1 Å, so that form isn't a level layer. A reacted structure lies 1.3 eV lower in r²SCAN+rVV10. Its own record lists doubts.", "r²SCAN+rVV10": 1.12, "PBEsol": 0.84}, {"member": "Rh", "note": "Its flat form's atoms differ in height by 1.2 Å, so that form isn't a level layer. A reacted structure lies 4.7 eV lower in r²SCAN+rVV10. Its own record lists doubts.", "r²SCAN+rVV10": 1.61, "PBEsol": 1.39, "rev-vdW-DF2": 1.37}, {"member": "Ru", "note": "Its flat form's atoms differ in height by 1.1 Å, so that form isn't a level layer. A reacted structure lies 2.0 eV lower in r²SCAN+rVV10. Its own record lists doubts.", "r²SCAN+rVV10": 1.57, "PBEsol": 1.48, "rev-vdW-DF2": 1.42}, {"member": "Zn", "note": "Its flat form's atoms differ in height by 1.0 Å, so that form isn't a level layer. Its own record lists doubts.", "r²SCAN+rVV10": 0.79, "PBEsol": 0.66, "rev-vdW-DF2": 0.45}], "agreement": {"margin": 0.04, "all methods": {"on_each_member's_sign": {"agree": 9, "disagree": 0}, "on_each_pair's_order": {"agree": 34, "disagree": 0, "too_close_to_tell": 2}}, "PBEsol against r²SCAN+rVV10": {"on_each_member's_sign": {"agree": 9, "disagree": 0}, "on_each_pair's_order": {"agree": 34, "disagree": 0, "too_close_to_tell": 2}, "mean_difference": -0.184, "mean_absolute_difference_as_percent_of_the_mean_size": 14.2, "mean_absolute_difference_in_changes_between_members_as_percent_of_their_mean_size": 16.0}, "rev-vdW-DF2 against r²SCAN+rVV10": {"on_each_member's_sign": {"agree": 8, "disagree": 0}, "on_each_pair's_order": {"agree": 27, "disagree": 0, "too_close_to_tell": 1}, "mean_difference": -0.301, "mean_absolute_difference_as_percent_of_the_mean_size": 22.7, "mean_absolute_difference_in_changes_between_members_as_percent_of_their_mean_size": 21.8}}}, {"quantity": "heaped less flat, for the whole cluster (positive if flat is lower), in eV", "methods_and_checks": ["Slab DFT in our DFT code, on the lowest flat and heaped clusters that a search with learned potentials and DFT found. Each semilocal method relaxed those, and any hybrid's or VASP's values are single points. A positive binding is a gain. One that breaks or much stretches a bond of the slab counts as reacted, and is used only where no other was found, or where most clusters react. A cluster is heaped if an atom sits on top of others, or stands over 1.2 Å above one and clearly further from the slab, so an upright one counts. Any other is called flat, and can be tilted, puckered or even three-dimensional. Either may be a saddle. This method missed our own marks against measurements. In r²SCAN+rVV10, dimers' binding on metals had a median error of 47% (0.09 eV; always guessing the measured median gives 34%), too strong in 6 of 14, with the right sign in 10 of 11 changes over 0.1 eV. Lone atoms' binding, nearly all on metals, had a median error of 26% (0.53 eV; always guessing the measured median gives 15%), too strong in 21 of 26, with the right sign in 48 of 62 changes over 0.1 eV. Whether the flat cluster of six is the lower gave the observed wetting in 50 of 59 pairs, and wrongly said 'wets' in 9 and 'does not wet' in 0, while guessing that metals alone are wetted gets 50. No nitride, silica or passivated face was among these. The search can miss a form's lowest cluster, and the slab, its mesh or a sheet's cell can be too small. A search of twice the effort from another seed, on 25 random pairs whose surface mostly stays intact, ended over 0.1 eV lower for 8 of 129 structures and as much higher for 1 (by at most 1.2 eV, or 11% of that one's binding against free atoms). It found 6 forms that the first hadn't, and missed 3. With a denser mesh (and a metal one layer thicker) or a wider sheet, the binding per atom of 12 clusters of four against free atoms moved by at most 0.09 eV (2%). Heaped less flat moved by at most 0.11 eV (10% of its mean size), but for one case whose new search missed the lowest heap, by 2.0 eV."], "members": [{"member": "Al", "note": "Its flat form's atoms differ in height by 1.5 Å, so that form isn't a level layer. A reacted structure lies 5.3 eV lower in r²SCAN+rVV10. Its own record lists doubts.", "r²SCAN+rVV10": 0.92, "PBEsol": 0.62, "rev-vdW-DF2": 0.67, "HSE06+D3(BJ)": 1.28}, {"member": "Au", "note": "Its own record lists doubts.", "r²SCAN+rVV10": -0.86, "PBEsol": -0.4, "rev-vdW-DF2": -0.63, "HSE06+D3(BJ)": -0.83}, {"member": "Bi", "note": "Its own record lists doubts.", "r²SCAN+rVV10": -1.49, "PBEsol": -1.1, "rev-vdW-DF2": -0.92, "HSE06+D3(BJ)": -1.38}, {"member": "Cu", "note": "Its flat form's atoms differ in height by 1.9 Å, so that form isn't a level layer. A reacted structure lies 2.2 eV lower in r²SCAN+rVV10. Its own record lists doubts.", "r²SCAN+rVV10": 0.16, "PBEsol": -0.09, "rev-vdW-DF2": 0.02, "HSE06+D3(BJ)": 0.31}, {"member": "In", "note": "Its own record lists doubts.", "r²SCAN+rVV10": 0.3, "PBEsol": 0.24}, {"member": "Mo", "note": "Its flat form's atoms differ in height by 1.0 Å, so that form isn't a level layer. A reacted structure lies 5.0 eV lower in r²SCAN+rVV10. Its own record lists doubts.", "r²SCAN+rVV10": -1.39, "HSE06+D3(BJ)": -0.94}, {"member": "Pd", "note": "Its flat form's atoms differ in height by 1.1 Å, so that form isn't a level layer. A reacted structure lies 1.3 eV lower in r²SCAN+rVV10. Its own record lists doubts.", "r²SCAN+rVV10": 1.22, "PBEsol": 1.46, "HSE06+D3(BJ)": 1.46}, {"member": "Rh", "note": "Its flat form's atoms differ in height by 1.2 Å, so that form isn't a level layer. A reacted structure lies 4.7 eV lower in r²SCAN+rVV10. Its own record lists doubts.", "r²SCAN+rVV10": 1.33, "PBEsol": 1.78, "rev-vdW-DF2": 1.52, "HSE06+D3(BJ)": 1.32}, {"member": "Ru", "note": "Its flat form's atoms differ in height by 1.1 Å, so that form isn't a level layer. A reacted structure lies 2.0 eV lower in r²SCAN+rVV10. Its own record lists doubts.", "r²SCAN+rVV10": 1.98, "PBEsol": 1.84, "rev-vdW-DF2": 1.75, "HSE06+D3(BJ)": 2.18}, {"member": "Sb", "note": "Its flat form's atoms differ in height by 1.1 Å, so that form isn't a level layer.", "r²SCAN+rVV10": -1.6, "HSE06+D3(BJ)": -1.57}, {"member": "Sn", "note": "Its own record lists doubts.", "r²SCAN+rVV10": 0.72, "PBEsol": 0.22, "rev-vdW-DF2": 0.41, "HSE06+D3(BJ)": 0.59}, {"member": "Zn", "note": "Its flat form's atoms differ in height by 1.0 Å, so that form isn't a level layer. Its own record lists doubts.", "r²SCAN+rVV10": 0.19, "PBEsol": 0.18, "rev-vdW-DF2": 0.15, "HSE06+D3(BJ)": 0.49}]}]}